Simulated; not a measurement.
{"material": "amorphous Ge₁₄As₁₀Se₇₆", "family": "chalcogenide glasses", "design": {"Ge": 14, "As": 10, "Sb": 0, "Si": 0, "Ga": 0, "chalcogens": {"Se": 100}}, "nominal_atomic_percent": {"Ge": 14, "As": 10, "Se": 76.0}, "method": "One small cell of this glass, which a learned potential quenched from the melt. r²SCAN-D3 in the DFT code relaxed the atoms without spin, in a cell whose volume the potential had set, and HSE06 was run on the result. A gap lies between a cell's highest filled and lowest empty levels at Γ. The gap without tail states leaves about four orbitals per hundred atoms out of each band. The formation energy is from the elements' crystals, with no correction. The quench is many orders of magnitude faster than any real melt's, and the glass has no hydrogen or pores, so a deposited film may be denser or lighter. This composition may crystallise or unmix when it is really melted. In tests r²SCAN-D3 lowered the potential's resting cells by 20 to 75 meV/atom, so the potential's structures are approximate.", "check_against_measurements": "None of these values has been checked against measurements.", "atoms_in_the_cell": {"As": 8, "Ge": 11, "Se": 60}, "shows_crystalline_order": false, "formation_energy_ev_per_atom": -0.078, "r2scan_gap_ev": 1.491, "r2scan_gap_without_tail_states_ev": 1.808, "hse06_gap_ev": 2.075, "hse06_gap_without_tail_states_ev": 2.408, "relaxation": {"converged": true, "steps": 26, "energy_change_ev": -2.29, "largest_force_left_ev_per_angstrom": 0.043}, "structure_from_the_learned_potential": {"cubic_cell_side_angstrom": 13.586, "positions_angstrom": {"As": [[11.959, 7.681, 12.582], [0.782, 0.873, 3.419], [4.654, 1.206, 13.116], [11.722, 12.432, 0.28], [5.444, 8.4, 6.024], [5.414, 9.586, 2.324], [2.893, 3.471, 9.369], [6.105, 3.42, 5.04]], "Ge": [[2.618, 8.756, 1.218], [12.851, 2.444, 0.501], [3.391, 0.404, 9.333], [13.017, 9.316, 1.929], [1.321, 1.222, 6.634], [9.638, 3.784, 5.302], [11.089, 4.161, 12.117], [4.515, 4.0, 1.997], [6.56, 11.224, 6.813], [11.04, 4.846, 8.606], [11.684, 7.855, 9.003]], "Se": [[4.129, 5.162, 13.516], [1.84, 12.868, 7.93], [4.567, 2.137, 8.226], [6.132, 7.332, 2.856], [0.044, 0.29, 13.446], [5.443, 4.074, 11.877], [4.143, 7.497, 10.824], [1.586, 6.611, 1.083], [9.649, 7.042, 3.876], [11.366, 9.278, 10.867], [10.398, 13.557, 1.978], [1.298, 8.784, 7.529], [8.009, 0.924, 6.655], [10.024, 6.257, 12.413], [7.716, 4.767, 6.253], [1.771, 9.899, 9.571], [10.253, 3.188, 10.104], [0.987, 10.271, 0.405], [12.596, 9.246, 7.295], [12.804, 10.822, 3.762], [8.942, 11.714, 2.404], [6.259, 13.295, 5.678], [1.863, 8.035, 11.011], [12.965, 0.696, 5.385], [1.02, 3.285, 7.811], [2.169, 1.701, 10.908], [4.866, 12.404, 10.273], [10.238, 11.908, 6.039], [10.336, 13.038, 11.972], [10.3, 4.883, 3.291], [3.253, 9.368, 3.412], [3.157, 11.694, 11.775], [4.388, 5.042, 5.585], [13.0, 5.941, 9.421], [4.234, 6.524, 8.678], [0.124, 3.078, 2.637], [9.91, 10.795, 8.1], [11.601, 3.681, 6.625], [10.987, 9.006, 0.765], [3.902, 1.736, 1.763], [3.14, 5.131, 3.615], [9.69, 6.779, 8.244], [3.991, 12.544, 0.213], [13.439, 4.065, 12.429], [7.454, 3.496, 12.955], [10.497, 2.702, 0.307], [2.741, 1.424, 4.749], [6.332, 7.375, 8.036], [10.727, 10.101, 4.593], [4.686, 8.913, 0.11], [7.514, 9.547, 5.442], [9.19, 1.518, 4.716], [8.844, 11.241, 12.236], [0.001, 7.145, 2.751], [8.283, 7.597, 2.005], [7.511, 11.711, 0.54], [6.752, 4.019, 2.789], [7.083, 1.207, 13.475], [4.42, 10.286, 7.145], [7.743, 11.474, 8.865]]}}, "structure_relaxed_by_dft": {"cubic_cell_side_angstrom": 13.586, "positions_angstrom": {"As": [[11.832, 7.443, 12.407], [0.646, 0.527, 3.057], [4.273, 1.731, 12.634], [11.447, 12.369, 0.288], [5.55, 8.268, 6.75], [5.671, 9.527, 2.937], [2.274, 3.275, 9.339], [6.091, 3.101, 5.334]], "Ge": [[2.858, 8.988, 1.54], [12.368, 2.378, 0.432], [3.686, 0.512, 9.047], [12.971, 9.103, 1.783], [1.644, 1.082, 6.116], [9.542, 3.695, 5.131], [10.772, 4.132, 12.08], [4.618, 4.193, 1.932], [7.031, 11.101, 7.437], [11.006, 4.63, 8.5], [11.829, 7.634, 8.766]], "Se": [[5.586, 5.86, 0.477], [2.879, 12.919, 7.171], [4.506, 2.701, 8.626], [6.337, 7.216, 3.246], [13.093, 0.325, 13.079], [5.232, 4.941, 11.932], [3.737, 7.721, 11.003], [2.079, 6.799, 0.967], [10.021, 7.015, 3.917], [11.656, 9.101, 10.637], [10.597, 13.487, 2.275], [1.423, 8.758, 7.412], [8.508, 0.872, 6.898], [9.774, 6.276, 12.124], [7.681, 4.887, 5.915], [1.621, 10.172, 9.269], [10.225, 3.038, 10.055], [1.108, 10.421, 0.816], [12.727, 8.82, 6.895], [12.804, 10.505, 3.682], [8.934, 11.8, 2.516], [6.455, 13.324, 6.657], [1.565, 8.512, 10.947], [13.285, 0.069, 5.234], [0.981, 3.028, 7.325], [1.854, 1.123, 10.411], [5.26, 12.809, 10.297], [10.25, 11.874, 5.963], [9.852, 12.964, 12.138], [10.578, 4.832, 3.297], [3.404, 9.349, 3.812], [3.637, 11.881, 11.691], [4.011, 4.221, 5.593], [13.039, 5.654, 9.269], [3.921, 6.473, 8.939], [13.045, 2.621, 2.669], [10.552, 10.854, 8.127], [11.265, 3.155, 6.672], [10.984, 8.975, 0.489], [3.007, 2.864, 0.782], [3.454, 5.418, 3.624], [9.778, 6.619, 8.07], [3.837, 13.183, 0.09], [13.115, 4.105, 12.553], [7.07, 3.494, 11.656], [10.031, 2.705, 0.224], [2.638, 1.53, 4.016], [6.189, 6.744, 8.555], [10.611, 10.065, 4.546], [4.915, 9.609, 0.609], [7.619, 9.31, 5.991], [8.95, 1.417, 4.614], [8.071, 11.514, 12.637], [0.194, 6.93, 2.371], [8.467, 7.674, 2.293], [7.225, 12.439, 1.035], [6.3, 2.868, 2.96], [6.597, 1.919, 13.342], [4.966, 10.189, 8.113], [8.572, 11.553, 9.201]]}}, "run_times": ["a learned potential's quench at 0.5 K/ps in LAMMPS, 4 melts to a run, 4 runs (400 atoms): 5,245 to 5,410 s each on 4 vCPUs (AMD EPYC).", "a learned potential's quench of 6 small cells in LAMMPS (79 atoms): 236 s on 4 vCPUs (AMD EPYC).", "r²SCAN-D3 relaxation, 6 runs (79 to 80 atoms): 160 to 653 s each on 16 vCPUs (AMD EPYC).", "r²SCAN-D3 single point, 6 runs (79 to 80 atoms): 10 to 27 s each on 16 vCPUs (AMD EPYC, Intel Xeon).", "HSE06 single point, 6 runs (79 to 80 atoms): 29 to 38 s each on 16 vCPUs (AMD EPYC, Intel Xeon)."]}